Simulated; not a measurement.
{"material": "Cmc2₁ BaZnF₄(010) on R3m BaTiO₃(11-20)", "family": "junctions of semiconductors and insulators", "design": {"substrate": "BaTiO3 R3m", "film": "BaZnF4", "fit": 1}, "method": "One abrupt interface between two stoichiometric slabs in vacuum, at 0 K, with the film strained to the substrate. Indices are on the axes of each space group's standard setting. Each crystal was relaxed beforehand in r²SCAN+rVV10 in VASP. The learned potential PET-MAD ranked its faces and endings, and with D3 chose the arrangement, and but for magnetic metals and some other magnets set the film's thinning and inner displacements and each slab's far face, which DFT holds as they are. r²SCAN+rVV10 in our DFT code (PAW, 480 eV, dipole correction) relaxed up to 6 Å on each side of the interface, and the same atoms of each slab alone, for up to three pairs of endings. The values are those of the pair with the highest work of separation less the cost of its two cuts, which is the potential's less what the bare slabs gain in DFT. Band edges are those of the unstrained bulk crystals in HSE06, plus any spin–orbit shift from r²SCAN in VASP, lined up by the atoms' potentials in each slab's middle, and followed to the interface along any field there.", "check_against_measurements": {"summary": "The valence offsets were compared with published measurements on 103 pairs, whatever face was measured, and the conduction offsets on 40, many of them derived from measured gaps. They were 0.91 and 0.93 eV off (root mean square). Half of the valence offsets were within 0.38 eV, but 19 missed by over 1 eV, and the worst by 3.9 eV. Sorted afterwards, those with a face that is said to be made neutral by a partly filled plane, or with a warning of a field, did no better than predicting no change, and those with a gap of over 6 eV were about 1.2 eV off. The work and the dipole are unchecked. About a fifth of the library was added after this comparison: most of its magnets, ordered alloys and semimetals, every crystal of over 24 atoms, and those with Pr, Nd or a noble gas.", "properties": {"valence offset": {"bar": "missed, with a mean error in a change of 0.92 eV, against a bar of 0.35 and 1.76 for predicting no change", "least_change_taken_as_resolved": "0.95 eV"}, "conduction offset": {"bar": "missed, with a mean error in a change of 0.70 eV, against a bar of 0.35 and 1.42 for predicting no change", "least_change_taken_as_resolved": "0.95 eV"}}}, "known_limit": "Our DFT code often warns that a k-mesh, which is shifted off Γ, lacks the crystal's symmetry. For 107 bulk crystals with that warning, the HSE06 gaps were within 0.1 eV of VASP's. Its effect on the slabs is untested.", "warnings": ["Nothing tests how far the two crystals would react in time, or whether this interface could be grown. Other faces, endings or oxygen contents can give very different values."], "caution": "Some of these results are doubtful; see the notes after them.", "substrate": {"formula": "BaTiO3", "space_group": "R3m", "lattice_lengths_A": [5.654, 5.654, 6.944], "face": "(11-20)", "cells_in_the_ending": 1, "outer_planes_before_relaxing": "O, BaTiO at 1.4 Å, O₂ at 2.8 Å (the cut goes through a plane of O₂, and leaves it partly filled, with O)", "on_the_relaxed_bare_face": "each element's outermost atom lies at a depth of 0.0 Å for O, 1.0 Å for Ba and 1.2 Å for Ti", "hse06_gap_eV": 3.67, "r2scan_rvv10_gap_without_spin_orbit_coupling_eV": 2.6, "spin_orbit_coupling_included": true, "bare_ionisation_energy_eV": 7.01, "bare_electron_affinity_eV": 3.35}, "film": {"formula": "BaZnF4", "space_group": "Cmc2_1", "lattice_lengths_A": [4.213, 14.326, 5.765], "face": "(010)", "cells_in_the_ending": 1, "outer_planes_before_relaxing": "F, F at 0.4 Å, Ba at 0.8 Å, ZnF at 1.7 Å", "on_the_relaxed_bare_face": "each element's outermost atom lies at a depth of 0.0 Å for F, 0.9 Å for Ba and 1.5 Å for Zn", "note": "The lattice lengths are the unstrained crystal's, and the bare levels the strained film's.", "hse06_gap_eV": 7.17, "r2scan_rvv10_gap_without_spin_orbit_coupling_eV": 5.39, "spin_orbit_coupling_included": true, "bare_ionisation_energy_eV": 9.39, "bare_electron_affinity_eV": 2.22}, "fit": "3 cells of BaZnF₄(010) on 3 of BaTiO₃(11-20), with [101] along [2-201], in 68.0 Å² and 213 atoms; the film is strained by −1.9% and −4.9% in the plane and +3.8% along its normal", "values": {"valence_offset_eV": -2.23, "conduction_offset_eV": 1.27, "work_of_separation_J_per_m2": 1.01, "shortest_distance_across_A": 2.04, "interface_dipole_eV": 0.14, "alignment": "straddling (type I), with the lower conduction edge in BaTiO₃ and the higher valence edge in BaTiO₃"}, "standard_errors": {}, "definitions": {"valence_offset_eV": "The film's valence edge less the substrate's.", "conduction_offset_eV": "The film's conduction edge less the substrate's.", "work_of_separation_J_per_m2": "The energy to part the interface into two relaxed slabs, with the film still strained.", "shortest_distance_across_A": "The shortest distance between an atom of the substrate and one of the film.", "interface_dipole_eV": "How far joining raises the film's levels against the substrate's, from where a common vacuum level puts them."}, "search": ["the learned potential PET-MAD, with D3's dispersion, relaxed 32 placings, and has a work of separation of 1.10 J/m² for this one", "BaTiO₃ ends, before relaxing and in one cell of its face, in O, BaTiO at 1.4 Å, O₂ at 2.8 Å (the cut goes through a plane of O₂, and leaves it partly filled, with O)", "BaZnF₄ ends, before relaxing and in one cell of its face, in F, F at 0.4 Å, Ba at 0.8 Å, ZnF at 1.7 Å"], "other_endings": [], "bonding": "shortest distance across 2.04 Å (Zn–O, the film's atom first); contacts within 1.17 times their covalent radii and 0.7 Å of both atoms' shortest: Zn–O 2.9 per nm² at 2.04–2.19 Å, F–Ti 4.4 per nm² at 2.05–2.38 Å, Ba–O 5.9 per nm² at 2.51–3.06 Å, F–Ba 11.8 per nm² at 2.59–2.99 Å", "structure": {"cell_A": [[-3.986, 5.664, 0.0], [-8.018, -5.664, 0.0], [0.0, 0.0, 56.0]], "symbols": "O Ba Ti O O O Ba Ti O O O Ba Ti O O O Ba Ti O O O Ba Ti O O O Ba Ti O O O Ba Ti O O O Ba Ti O O O Ba Ti O O O Ba Ti O O O Ba Ti O O O Ba Ti O O O Ba Ti O O O Ba Ti O O O Ba Ti O O O Ba Ti O O O Ba Ti O O O Ba Ti O O O Ba Ti O O O Ba Ti O O O Ba Ti O O F F Ba Zn F F F F Zn Ba F F F F Ba Zn F F F F Zn Ba F F F F Ba Zn F F F F Zn Ba F F F F Ba Zn F F F F Zn Ba F F F F Ba Zn F F F F Zn Ba F F F F Ba Zn F F F F Zn Ba F F F F Ba Zn F F F F Zn Ba F F F F Ba Zn F F F F Zn Ba F F F F Ba Zn F F F F Zn Ba F F", "substrate_atoms": 105, "positions_from_the_learned_potential_A": [[-2.04, -1.43, 7.43], [-4.01, 5.64, 8.46], [-6.0, 3.03, 8.69], [-4.04, 2.67, 8.61], [-6.03, 4.16, 10.1], [-6.05, 1.24, 9.95], [-4.0, 2.82, 11.46], [-5.95, 0.08, 11.4], [-0.08, -0.05, 11.41], [-6.04, 1.34, 12.83], [-6.03, 4.17, 12.86], [-3.99, 5.66, 14.26], [-5.96, 2.89, 14.26], [-4.06, 2.77, 14.26], [-6.03, 4.17, 15.65], [-6.04, 1.34, 15.69], [-4.0, 2.83, 17.08], [-5.96, 0.05, 17.08], [-4.05, 5.6, 17.08], [-6.04, 1.34, 18.48], [-6.03, 4.17, 18.51], [-3.99, 5.66, 19.91], [-5.96, 2.89, 19.91], [-4.06, 2.77, 19.91], [-6.04, 4.16, 21.28], [-6.04, 1.34, 21.36], [-4.02, 2.83, 22.72], [-5.94, 0.07, 22.78], [-0.09, -0.06, 22.73], [-6.01, 1.24, 24.2], [-6.03, 4.18, 24.14], [-0.05, 0.01, 25.63], [-6.08, 2.96, 25.57], [-3.98, 2.77, 25.59], [-6.08, 4.07, 26.86], [-10.04, -1.43, 7.43], [-8.02, -0.02, 8.46], [-10.02, -2.63, 8.69], [-8.06, -3.0, 8.61], [-10.05, -1.51, 10.1], [-2.04, 1.24, 9.95], [-8.01, -2.84, 11.46], [-1.94, 0.08, 11.4], [-8.08, -0.05, 11.41], [-2.04, 1.34, 12.83], [-10.05, -1.49, 12.86], [-8.01, -0.0, 14.26], [-9.97, -2.78, 14.26], [-8.08, -2.89, 14.26], [-10.05, -1.49, 15.65], [-2.04, 1.34, 15.69], [-8.01, -2.84, 17.08], [-1.96, 0.05, 17.08], [-8.07, -0.06, 17.08], [-2.04, 1.34, 18.48], [-10.05, -1.49, 18.51], [-8.01, -0.0, 19.91], [-9.97, -2.78, 19.91], [-8.08, -2.89, 19.91], [-10.05, -1.52, 21.29], [-2.05, 1.33, 21.32], [-8.02, -2.82, 22.72], [-1.95, 0.07, 22.74], [-8.08, -0.05, 22.77], [-2.02, 1.37, 24.09], [-10.08, -1.45, 24.15], [-7.99, 0.05, 25.79], [-10.09, -2.71, 25.46], [-8.05, -2.81, 25.53], [-9.93, -1.65, 27.02], [-6.04, -1.43, 7.43], [-4.02, -0.02, 8.46], [-6.01, -2.63, 8.69], [-8.04, 2.67, 8.61], [-6.05, -1.51, 10.1], [-10.05, 1.24, 9.95], [-8.0, 2.82, 11.46], [-9.95, 0.08, 11.4], [-4.08, -0.05, 11.41], [-10.04, 1.34, 12.83], [-6.05, -1.49, 12.86], [-4.0, -0.0, 14.26], [-5.97, -2.78, 14.26], [-8.06, 2.77, 14.26], [-6.05, -1.49, 15.65], [-10.04, 1.34, 15.69], [-8.0, 2.83, 17.08], [-9.97, 0.05, 17.08], [-4.07, -0.06, 17.08], [-10.04, 1.34, 18.48], [-6.05, -1.49, 18.51], [-4.0, -0.0, 19.91], [-5.97, -2.78, 19.91], [-8.06, 2.77, 19.91], [-6.05, -1.5, 21.27], [-10.04, 1.34, 21.36], [-7.98, 2.83, 22.72], [-9.94, 0.09, 22.78], [-4.06, -0.06, 22.74], [-10.07, 1.28, 24.2], [-6.04, -1.53, 24.04], [-3.96, 0.03, 25.66], [-6.01, -2.66, 25.48], [-8.06, 2.69, 25.47], [-5.93, -1.38, 26.69], [-9.9, -1.81, 48.57], [-7.24, -2.75, 48.23], [-1.24, 1.5, 47.64], [-3.09, 4.29, 47.07], [-3.77, 2.4, 46.84], [-9.42, -1.98, 45.99], [-6.68, -2.95, 45.28], [-1.03, 1.43, 44.53], [-8.38, -2.35, 44.34], [-3.88, 2.44, 43.47], [-9.78, -1.84, 43.09], [-7.3, -2.74, 42.7], [-9.29, 0.1, 41.19], [-7.79, -4.68, 40.81], [-8.56, -2.28, 40.42], [-3.7, 2.37, 39.53], [-3.03, 4.26, 39.39], [-1.95, 1.75, 38.67], [-5.96, -1.08, 37.79], [-8.38, -2.35, 37.08], [-7.71, -0.46, 36.93], [-3.2, 4.32, 36.04], [-2.43, 1.93, 35.66], [-7.97, -4.62, 35.27], [-9.96, -1.79, 33.76], [-7.12, -2.79, 33.37], [-1.18, 1.51, 32.95], [-3.06, 4.21, 32.15], [-3.85, 2.39, 31.87], [-9.43, -1.84, 31.16], [-6.62, -3.2, 30.42], [-7.71, -1.12, 28.71], [-8.34, -2.75, 27.7], [-9.96, 0.11, 29.42], [-1.96, 1.39, 26.77], [-6.64, -3.92, 27.31], [-3.23, 0.08, 48.57], [-4.55, 4.8, 48.23], [-6.57, 3.39, 47.64], [-4.43, 0.51, 47.07], [-5.11, -1.38, 46.84], [-2.75, -0.09, 45.99], [-4.0, 4.61, 45.28], [-6.36, 3.32, 44.53], [-1.7, -0.46, 44.34], [-5.22, -1.34, 43.47], [-3.11, 0.05, 43.09], [-4.61, 4.82, 42.7], [-2.62, 1.99, 41.19], [-5.1, 2.88, 40.81], [-1.88, -0.39, 40.42], [-5.05, -1.41, 39.53], [-4.37, 0.48, 39.39], [-3.3, -2.03, 38.67], [-7.3, -4.86, 37.79], [-1.7, -0.46, 37.08], [-1.04, 1.42, 36.93], [-4.55, 0.55, 36.04], [-3.78, -1.84, 35.66], [-5.28, 2.93, 35.27], [-3.29, 0.1, 33.76], [-4.43, 4.77, 33.37], [-6.51, 3.39, 32.97], [-4.37, 0.5, 32.1], [-4.98, -1.43, 31.9], [-2.66, 0.02, 31.14], [-4.17, 4.81, 30.59], [-9.26, -3.75, 29.19], [-1.71, -0.11, 29.35], [-3.81, 2.73, 28.52], [-3.46, 0.2, 28.51], [-4.15, 5.31, 28.19], [-8.56, 1.97, 48.57], [-5.9, 1.02, 48.23], [-7.92, -0.38, 47.64], [-5.78, -3.27, 47.07], [-10.44, 0.51, 46.84], [-8.08, 1.8, 45.99], [-5.34, 0.83, 45.28], [-7.71, -0.46, 44.53], [-7.03, 1.43, 44.34], [-10.55, 0.55, 43.47], [-8.44, 1.93, 43.09], [-5.96, 1.04, 42.7], [-3.96, -1.79, 41.19], [-6.44, -0.9, 40.81], [-7.21, 1.49, 40.42], [-10.38, 0.48, 39.53], [-5.71, -3.3, 39.39], [-8.63, -0.14, 38.67], [-4.62, 2.69, 37.79], [-7.03, 1.42, 37.08], [-6.37, 3.31, 36.93], [-5.89, -3.23, 36.04], [-9.11, 0.05, 35.66], [-6.63, -0.85, 35.27], [-8.62, 1.99, 33.76], [-5.77, 0.99, 33.37], [-7.92, -0.41, 33.08], [-5.72, -3.3, 32.14], [-10.36, 0.48, 32.16], [-8.0, 1.57, 30.97], [-5.43, 0.71, 30.29], [-6.3, 3.41, 29.66], [-6.76, 1.57, 29.26], [-5.1, -1.67, 29.05], [-8.27, 1.61, 28.19], [-5.83, 1.41, 27.27]], "relaxed_positions_A": [[-2.04, -1.43, 7.43], [-4.01, 5.64, 8.46], [-6.0, 3.03, 8.69], [-4.04, 2.67, 8.61], [-6.03, 4.16, 10.1], [-6.05, 1.24, 9.95], [-4.0, 2.82, 11.46], [-5.95, 0.08, 11.4], [-0.08, -0.05, 11.41], [-6.04, 1.34, 12.83], [-6.03, 4.17, 12.86], [-3.99, 5.66, 14.26], [-5.96, 2.89, 14.26], [-4.06, 2.77, 14.26], [-6.03, 4.17, 15.65], [-6.04, 1.34, 15.69], [-4.0, 2.83, 17.08], [-5.96, 0.05, 17.08], [-4.05, 5.6, 17.08], [-6.04, 1.34, 18.48], [-6.03, 4.17, 18.51], [-3.99, 5.66, 19.91], [-5.96, 2.89, 19.91], [-4.06, 2.77, 19.91], [-6.03, 4.17, 21.3], [-6.04, 1.35, 21.37], [-4.02, 2.83, 22.72], [-5.94, 0.06, 22.77], [-0.09, -0.06, 22.74], [-6.01, 1.24, 24.22], [-6.03, 4.18, 24.17], [-0.05, 0.0, 25.62], [-6.08, 2.95, 25.57], [-3.99, 2.76, 25.61], [-6.08, 4.04, 26.89], [-10.04, -1.43, 7.43], [-8.02, -0.02, 8.46], [-10.02, -2.63, 8.69], [-8.06, -3.0, 8.61], [-10.05, -1.51, 10.1], [-2.04, 1.24, 9.95], [-8.01, -2.84, 11.46], [-1.94, 0.08, 11.4], [-8.08, -0.05, 11.41], [-2.04, 1.34, 12.83], [-10.05, -1.49, 12.86], [-8.01, -0.0, 14.26], [-9.97, -2.78, 14.26], [-8.08, -2.89, 14.26], [-10.05, -1.49, 15.65], [-2.04, 1.34, 15.69], [-8.01, -2.84, 17.08], [-1.96, 0.05, 17.08], [-8.07, -0.06, 17.08], [-2.04, 1.34, 18.48], [-10.05, -1.49, 18.51], [-8.01, -0.0, 19.91], [-9.97, -2.78, 19.91], [-8.08, -2.89, 19.91], [-10.05, -1.51, 21.31], [-2.05, 1.33, 21.33], [-8.02, -2.83, 22.72], [-1.95, 0.07, 22.72], [-8.08, -0.05, 22.78], [-2.02, 1.37, 24.11], [-10.08, -1.45, 24.16], [-8.0, 0.03, 25.77], [-10.08, -2.73, 25.45], [-8.05, -2.83, 25.54], [-9.92, -1.67, 27.03], [-6.04, -1.43, 7.43], [-4.02, -0.02, 8.46], [-6.01, -2.63, 8.69], [-8.04, 2.67, 8.61], [-6.05, -1.51, 10.1], [-10.05, 1.24, 9.95], [-8.0, 2.82, 11.46], [-9.95, 0.08, 11.4], [-4.08, -0.05, 11.41], [-10.04, 1.34, 12.83], [-6.05, -1.49, 12.86], [-4.0, -0.0, 14.26], [-5.97, -2.78, 14.26], [-8.06, 2.77, 14.26], [-6.05, -1.49, 15.65], [-10.04, 1.34, 15.69], [-8.0, 2.83, 17.08], [-9.97, 0.05, 17.08], [-4.07, -0.06, 17.08], [-10.04, 1.34, 18.48], [-6.05, -1.49, 18.51], [-4.0, -0.0, 19.91], [-5.97, -2.78, 19.91], [-8.06, 2.77, 19.91], [-6.05, -1.5, 21.28], [-10.04, 1.35, 21.37], [-7.99, 2.82, 22.72], [-9.94, 0.08, 22.77], [-4.06, -0.06, 22.75], [-10.07, 1.27, 24.21], [-6.04, -1.54, 24.05], [-3.96, 0.01, 25.66], [-6.01, -2.68, 25.48], [-8.05, 2.68, 25.48], [-5.95, -1.39, 26.69], [-9.88, -1.83, 48.55], [-7.22, -2.78, 48.21], [-1.23, 1.48, 47.62], [-3.07, 4.26, 47.05], [-3.75, 2.37, 46.82], [-9.4, -2.0, 45.97], [-6.67, -2.97, 45.26], [-1.01, 1.4, 44.51], [-8.36, -2.37, 44.32], [-3.86, 2.41, 43.45], [-9.76, -1.87, 43.07], [-7.28, -2.76, 42.68], [-9.27, 0.07, 41.17], [-7.77, -4.7, 40.78], [-8.54, -2.31, 40.4], [-3.69, 2.34, 39.51], [-3.01, 4.23, 39.37], [-1.94, 1.72, 38.65], [-5.94, -1.11, 37.77], [-8.36, -2.38, 37.06], [-7.7, -0.49, 36.91], [-3.19, 4.3, 36.02], [-2.42, 1.91, 35.64], [-7.95, -4.65, 35.25], [-9.95, -1.81, 33.74], [-7.1, -2.81, 33.35], [-1.15, 1.48, 32.86], [-3.04, 4.19, 32.12], [-3.82, 2.36, 31.88], [-9.39, -1.85, 31.16], [-6.64, -3.24, 30.41], [-7.7, -1.14, 28.74], [-8.34, -2.77, 27.71], [-9.96, 0.08, 29.38], [-1.96, 1.38, 26.78], [-6.66, -3.93, 27.35], [-3.21, 0.06, 48.55], [-4.53, 4.77, 48.21], [-6.56, 3.37, 47.62], [-4.41, 0.48, 47.05], [-5.09, -1.4, 46.82], [-2.73, -0.12, 45.97], [-3.98, 4.58, 45.26], [-6.35, 3.29, 44.51], [-1.69, -0.48, 44.32], [-5.2, -1.37, 43.45], [-3.09, 0.02, 43.07], [-4.59, 4.79, 42.68], [-2.6, 1.96, 41.17], [-5.08, 2.85, 40.78], [-1.86, -0.42, 40.4], [-5.03, -1.43, 39.51], [-4.35, 0.46, 39.37], [-3.28, -2.06, 38.65], [-7.29, -4.88, 37.77], [-1.69, -0.49, 37.06], [-1.02, 1.4, 36.91], [-4.53, 0.52, 36.02], [-3.76, -1.87, 35.64], [-5.27, 2.9, 35.25], [-3.27, 0.07, 33.74], [-4.41, 4.74, 33.35], [-6.48, 3.36, 32.89], [-4.36, 0.47, 32.07], [-4.96, -1.47, 31.9], [-2.65, -0.02, 31.12], [-4.17, 4.79, 30.58], [-9.28, -3.79, 29.21], [-1.74, -0.15, 29.29], [-3.81, 2.72, 28.47], [-3.49, 0.17, 28.51], [-4.15, 5.3, 28.18], [-8.54, 1.95, 48.55], [-5.88, 1.0, 48.21], [-7.9, -0.41, 47.62], [-5.76, -3.29, 47.05], [-10.42, 0.49, 46.82], [-8.06, 1.77, 45.97], [-5.32, 0.8, 45.26], [-7.69, -0.48, 44.51], [-7.02, 1.4, 44.32], [-10.53, 0.52, 43.45], [-8.42, 1.91, 43.07], [-5.94, 1.01, 42.68], [-3.94, -1.81, 41.17], [-6.43, -0.92, 40.78], [-7.2, 1.47, 40.4], [-10.36, 0.46, 39.51], [-5.7, -3.32, 39.37], [-8.61, -0.17, 38.65], [-4.6, 2.67, 37.77], [-7.02, 1.4, 37.06], [-6.35, 3.29, 36.91], [-5.87, -3.25, 36.02], [-9.09, 0.02, 35.64], [-6.61, -0.87, 35.25], [-8.6, 1.96, 33.74], [-5.76, 0.96, 33.35], [-7.89, -0.43, 33.03], [-5.7, -3.34, 32.11], [-10.36, 0.45, 32.17], [-8.01, 1.55, 30.97], [-5.47, 0.67, 30.32], [-6.3, 3.37, 29.68], [-6.74, 1.53, 29.22], [-5.11, -1.7, 29.03], [-8.29, 1.59, 28.19], [-5.83, 1.38, 27.33]], "largest_force_eV_per_A": 0.061}, "notes_on_the_results": {"warnings": ["BaTiO₃'s bare levels, and so the dipole, are those of its partly filled plane, and may be far from a real surface's. So may the line-up, where the crystals hardly bond.", "In the slab of BaZnF₄, the elements' potentials have shifted from the bulk's by amounts that differ by 0.36 eV, and their mean places its edges.", "The joined cell has rearranged, moving an atom of F in BaZnF₄ by 2.8 Å, and another search could end elsewhere."]}, "run_times": ["structure search with the learned potential PET-MAD and D3 (213 atoms): 545 s on 16 vCPUs (Intel Xeon).", "r²SCAN+rVV10 potentials and edges of a bulk crystal in our DFT code, 2 runs (5 to 12 atoms): 6 to 8 s each on 16 vCPUs (AMD EPYC, Intel Xeon).", "HSE06 band edges of a bulk crystal in our DFT code, 2 runs (5 to 12 atoms): 6 to 31 s each on 16 vCPUs (AMD EPYC, Intel Xeon).", "r²SCAN+rVV10 relaxation of a slab in our DFT code, 3 runs (105 to 213 atoms): 111 to 558 s each on 16 vCPUs (AMD EPYC, Intel Xeon).", "r²SCAN+rVV10 single point of a slab in our DFT code, 3 runs (105 to 213 atoms): 54 to 211 s each on 16 vCPUs (AMD EPYC)."]}